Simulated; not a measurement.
{"series": "Adsorption of single atoms on bare monoclinic ZrO₂(001)", "what_changes": "the element", "about": "These values are gathered from the members' own records, and the series may have further members that aren't given here. A pair of members is compared in the methods that have both. The methods disagree on it if two put it in opposite orders, each by more than any stated margin, and it's otherwise too close to tell if one is within that margin. Signs are counted likewise. A percentage is null where the mean size is within the margin. Agreement between methods doesn't show that they're right.", "quantities": [{"quantity": "adsorption energy, in eV", "methods_and_checks": ["Plane-wave PAW DFT, with one adsorbate in a periodic slab's cell. A learned potential proposed the poses, r²SCAN+rVV10 relaxed the best, and the other functionals took its lowest structure, which they relaxed again on metals and left as it was elsewhere, so another form may be lower in them. Each value is for the lowest structure found in which the adsorbate stays whole, counted from the clean slab and the free adsorbate, and is negative for binding. A member that reacted in every start, or in effect in its lowest structure, is missing. Reactions weren't searched for and no barrier was calculated, so a member with no remark on a lower product may be only metastable too. Members can also differ in their cell, as each one's coverage shows, and unlike surfaces in their slab's thickness and in how fully they're ended."], "members": [{"member": "H", "note": "0.9 per nm²; H bonded to the surface's O at 0.97 Å; counted from a metastable form of the clean slab; its class is unchecked against measurements", "r²SCAN+rVV10": -1.72, "rev-vdW-DF2": -1.7, "RPBE-D3": -1.52, "HSE06-D3": -1.73, "ωB97M-V": -1.57}, {"member": "N", "note": "0.9 per nm²; N bonded to the surface's Zr at 2.22 Å, with 2 Zr–O bonds of the slab opened; counted from a metastable form of the clean slab; its class is unchecked against measurements; its own record has a doubt", "r²SCAN+rVV10": -2.34, "rev-vdW-DF2": -2.63, "RPBE-D3": -2.32, "HSE06-D3": -2.37, "ωB97M-V": -2.26}, {"member": "O", "note": "0.9 per nm²; O bonded to the surface's Zr at 2.10 Å; counted from a metastable form of the clean slab; its class is unchecked against measurements", "r²SCAN+rVV10": -3.0, "rev-vdW-DF2": -3.25, "RPBE-D3": -2.74, "HSE06-D3": -2.85, "ωB97M-V": -2.91}, {"member": "F", "note": "0.9 per nm²; F bonded to the surface's Zr at 2.03 Å, with 1 Zr–O bond of the slab opened; counted from a metastable form of the clean slab; its class is unchecked against measurements", "r²SCAN+rVV10": -3.74, "rev-vdW-DF2": -3.63, "RPBE-D3": -3.14, "HSE06-D3": -3.61, "ωB97M-V": -3.62}, {"member": "Cl", "note": "0.9 per nm²; Cl bonded to the surface's Zr at 2.53 Å, with 1 Zr–O bond of the slab opened; counted from a metastable form of the clean slab; its class is unchecked against measurements", "r²SCAN+rVV10": -2.29, "rev-vdW-DF2": -1.99, "RPBE-D3": -1.71, "HSE06-D3": -2.27, "ωB97M-V": -2.07}], "agreement": {"margin": 0.05, "all methods": {"on_each_member's_sign": {"agree": 5, "disagree": 0}, "on_each_pair's_order": {"agree": 9, "disagree": 0, "too_close_to_tell": 1}}, "rev-vdW-DF2 against r²SCAN+rVV10": {"on_each_member's_sign": {"agree": 5, "disagree": 0}, "on_each_pair's_order": {"agree": 9, "disagree": 0, "too_close_to_tell": 1}, "mean_difference": -0.022, "mean_absolute_difference_as_percent_of_the_mean_size": 7.4, "mean_absolute_difference_in_changes_between_members_as_percent_of_their_mean_size": 32.4}, "RPBE-D3 against r²SCAN+rVV10": {"on_each_member's_sign": {"agree": 5, "disagree": 0}, "on_each_pair's_order": {"agree": 9, "disagree": 0, "too_close_to_tell": 1}, "mean_difference": 0.332, "mean_absolute_difference_as_percent_of_the_mean_size": 12.7, "mean_absolute_difference_in_changes_between_members_as_percent_of_their_mean_size": 32.4}, "HSE06-D3 against r²SCAN+rVV10": {"on_each_member's_sign": {"agree": 5, "disagree": 0}, "on_each_pair's_order": {"agree": 9, "disagree": 0, "too_close_to_tell": 1}, "mean_difference": 0.052, "mean_absolute_difference_as_percent_of_the_mean_size": 2.6, "mean_absolute_difference_in_changes_between_members_as_percent_of_their_mean_size": 10.5}, "ωB97M-V against r²SCAN+rVV10": {"on_each_member's_sign": {"agree": 5, "disagree": 0}, "on_each_pair's_order": {"agree": 9, "disagree": 0, "too_close_to_tell": 1}, "mean_difference": 0.132, "mean_absolute_difference_as_percent_of_the_mean_size": 5.0, "mean_absolute_difference_in_changes_between_members_as_percent_of_their_mean_size": 7.2}}}]}